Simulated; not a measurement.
{"series": "Pairs of N on a site of O with a defect on a site of Ti in anatase TiO2, at the charge +1", "what_changes": "the partner", "about": "These values are gathered from the members' own records, and the series may have further members that aren't given here. A pair of members is compared in the methods that have both. The methods disagree on it if two put it in opposite orders, each by more than any stated margin, and it's otherwise too close to tell if one is within that margin. Signs are counted likewise. A percentage is null where the mean size is within the margin. Agreement between methods doesn't show that they're right.", "quantities": [{"quantity": "the relaxation volume with the Fermi level tied to the conduction band's edge, in Å³", "methods_and_checks": ["Plane-wave PAW DFT, from supercells' stresses, with each method on its own lattice. Against measurements, and as a share of their mean size, HSE06 missed the volumes of 12 dopants in Si, Ge, GaAs and diamond by 20% on average, the pressure shifts of 16 levels in Si, Ge, GaAs and InP by 19%, and the traceless dipoles of 6 defects in Si and diamond by 26%, with every clear sign right. Most of those levels' shifts are largely the band's own. No other host was checked, and so no oxide or nitride."], "members": [{"member": "Al on a site of Ti", "HSE06": 8.8, "DD-r²SCAN": 8.5, "r²SCAN": 8.5}, {"member": "Y on a site of Ti", "HSE06": 21.4, "DD-r²SCAN": 21.1, "r²SCAN": 21.0}], "agreement": {"margin": 0.7, "all methods": {"on_each_member's_sign": {"agree": 2, "disagree": 0}, "on_each_pair's_order": {"agree": 1, "disagree": 0}}, "DD-r²SCAN against HSE06": {"on_each_member's_sign": {"agree": 2, "disagree": 0}, "on_each_pair's_order": {"agree": 1, "disagree": 0}, "mean_difference": -0.3, "mean_absolute_difference_as_percent_of_the_mean_size": 2.0, "mean_absolute_difference_in_changes_between_members_as_percent_of_their_mean_size": 0.0}, "r²SCAN against HSE06": {"on_each_member's_sign": {"agree": 2, "disagree": 0}, "on_each_pair's_order": {"agree": 1, "disagree": 0}, "mean_difference": -0.35, "mean_absolute_difference_as_percent_of_the_mean_size": 2.3, "mean_absolute_difference_in_changes_between_members_as_percent_of_their_mean_size": 0.8}}}]}